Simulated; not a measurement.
{"formula": "PaSe5", "space_group": "Cmcm", "property": "Bader charges", "method": {"name": "r²SCAN+rVV10, with Bader's analysis of the density", "program": "our DFT code", "known_error": "In our tests on over 100 crystals, our DFT code's and VASP's mean charges of an element differed by 0.01 e in the median, and by about 0.3 e at most, in perchlorates, where our DFT code's match a calculation with all the electrons."}, "notes": ["Sites are numbered by element in the order of the structure's list, and are given only where an element's atoms differ by 0.05 e or more.", "A Bader charge is not an oxidation state: in a salt it's usually smaller, and in an alloy it also counts how the atoms share the space.", "Our own script averages the atoms' charges, and gives any maximum of the density on a bond between two like atoms of a non-metal or metalloid to those atoms.", "Electrons between the atoms, as in an electride, count as an atom's unless the density has a maximum there.", "The values leave out spin–orbit coupling.", "The remaining notes are on the crystal's structure and ground state.", "Few compounds of Pa have been made, so a missing competing phase is likelier than usual."], "caution": "The crystal's structure or ground state is in some doubt; see the notes after the results.", "structure": {"cell": {"a": 4.125, "b": 13.104, "c": 13.386}, "sites": [["Pa", "4c", 0, 0.2079, 0.25], ["Se", "4c", 0, 0.8458, 0.25], ["Se", "8f", 0, 0.2826, 0.0382], ["Se", "8f", 0, 0.4212, 0.6614]], "relaxed_in": "r²SCAN+rVV10", "starting_structure": "a guess, made by putting other elements into a known structure and scaling its cell"}, "values": {"mean_charges_e": {"Pa": 2.11, "Se": -0.42}, "charges_of_unlike_sites_e": {"Se1": -0.81, "Se2": -0.22, "Se3": -0.42}, "mean_basin_volumes_Å3": {"Pa": 19.7, "Se": 30.8}}, "ground_state": {"method": "r²SCAN+rVV10", "program": "our DFT code", "energy_above_hull_meV_per_atom": 115, "magnetic_order": "none"}, "notes_on_the_results": {"notes": ["The basins leave out 4% of the cell, where the density is under 0.001 electrons per bohr³.", "The remaining notes are on the crystal's structure and ground state.", "The crystal's relaxation moved far from the starting structure."]}, "run_times": {"this_property": ["Our DFT code, r²SCAN+rVV10 single point with Bader charges (12 atoms, 288 k-points): 50 s on 16 vCPUs (Intel Xeon)."]}}